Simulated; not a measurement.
{"formula": "KBaAsS3", "space_group": "P2_1/c", "property": "orbital make-up of the electronic states", "method": {"name": "r²SCAN+rVV10, with Löwdin's projections of the states", "program": "our DFT code", "known_error": "In our tests on 61 crystals, our DFT code and VASP agreed within 0.05 eV on a centre and 1 point on a share nine times in ten, but another choice of orbitals often changes a share by 10 to 60% of itself, and typically moves a centre by 0.1 eV, or by 0.3 for an early metal's d and 0.7 for a metal's p."}, "notes": ["Our DFT code projects the states on free atoms' orbitals, made orthogonal by Löwdin's method, and our own script averages over energy, so counts and shares are approximate.", "A shell's centre is the mean energy of the middle 80% of its filled states, over all its element's atoms, and its marks are the means around their 10% and 90% points. Its count includes its share of the bonds, so a formally empty shell has one too.", "Energies are from the valence-band top, and states are counted down to −17 eV. A shell may have gaps between its marks, so its centre is a mean and needn't be a level. Weight in a distant band can pull a mark far out, and the centre too.", "The shares of the highest filled and the lowest empty state are means over any states that are degenerate with them. Those within 0.3 eV can differ, since a flatter band nearby can outweigh that state.", "The rest of the states lies in shells that aren't named, such as most elements' outer s, or in no orbital, as between the atoms. Most metals' empty p shells aren't projected on, so their neighbours' counts and shares take in part of that weight.", "The empty d shell of Ba is projected on for the shares, and not for the counts.", "The d shell of Ba is wide enough to take in part of the neighbours' states, so its weight in the filled states can be too high.", "These states are calculated without spin–orbit coupling, which would split Ba 5p.", "The remaining notes are on the crystal's structure and ground state.", "The gap in r²SCAN+rVV10 is typically 20 to 30% too narrow, by our tests."], "values": {"filled_shells": {"K 3p": {"electrons_per_atom": 6.0, "centre_eV": -13.43, "lower_mark_eV": -13.5, "upper_mark_eV": -13.3}, "Ba 5p": {"electrons_per_atom": 6.0, "centre_eV": -12.07, "lower_mark_eV": -12.8, "upper_mark_eV": -11.3}, "As 4s": {"electrons_per_atom": 1.7, "centre_eV": -10.59, "lower_mark_eV": -14.5, "upper_mark_eV": -3.4}, "As 4p": {"electrons_per_atom": 2.9, "centre_eV": null, "lower_mark_eV": null, "upper_mark_eV": -1.5}, "S 3p": {"electrons_per_atom": 4.9, "centre_eV": -1.93, "lower_mark_eV": -4.6, "upper_mark_eV": -0.6}}, "shares_within_0.3_eV_of_the_valence_band_top_percent": {"S 3p": 74, "As 4p": 14, "As 4s": 7, "Ba 5d": 2, "the rest": 3}, "shares_within_0.3_eV_of_the_conduction_band_bottom_percent": {"S 3p": 26, "As 4p": 25, "Ba 5d": 22, "As 4s": 9, "the rest": 18}, "shares_of_the_highest_filled_state_percent": {"S 3p": 78, "As 4p": 11, "As 4s": 7, "Ba 5d": 1, "the rest": 3}, "shares_of_the_lowest_empty_state_percent": {"S 3p": 29, "Ba 5d": 22, "As 4p": 22, "As 4s": 11, "the rest": 16}}, "structure": {"cell": {"a": 8.872, "b": 8.87, "c": 8.946, "beta": 107.76}, "sites": [["K", "4e", 0.0957, 0.0963, 0.207], ["Ba", "4e", 0.4223, 0.7179, 0.4663], ["As", "4e", 0.2537, 0.0374, 0.6416], ["S", "4e", 0.1482, 0.694, 0.1031], ["S", "4e", 0.2245, 0.0959, 0.8748], ["S", "4e", 0.4768, 0.012, 0.2777]], "relaxed_in": "r²SCAN+rVV10", "starting_structure": "a guess, made by putting other elements into another crystal's structure, and relaxing or resizing it with learned potentials"}, "ground_state": {"method": "r²SCAN+rVV10", "program": "our DFT code", "energy_above_hull_meV_per_atom": 0, "magnetic_order": "none"}, "notes_on_the_results": {"notes": ["Part of As 4p lies far down, among the s bands, which pull its lower mark down to −12.2 eV, and can pull its centre too, which comes out at −4.51 eV, so neither is given as a value.", "The highest energy at which K 3p holds most of the states is −13.28 eV, and the next band begins 0.30 eV above that. The highest energy at which Ba 5p holds most of the states is −11.93 eV, with no empty range between that and the next filled states."]}, "run_times": {"this_property": ["Our DFT code, r²SCAN+rVV10 single point with density of states, 2 runs (24 atoms, 3×3×3 k-mesh, 7×7×7 k-mesh for the density of states): 1.9 to 2.1 min each on 16 vCPUs (Intel Xeon).", "Of these, the runs added for the analysis of the shells (methods run: r²SCAN+rVV10) used 34 vCPU-minutes.", "Of these, the runs added for the analysis of the band edges (methods run: r²SCAN+rVV10) used 31 vCPU-minutes.", "A calculation may also rest on runs that weren't added for it."]}}